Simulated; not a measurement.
{"formula": "Y3PtZn3", "space_group": "Imm2", "property": "Bader charges", "method": {"name": "r²SCAN, with Bader's analysis of the density", "program": "our DFT code", "known_error": "In our tests on over 100 crystals, our DFT code's and VASP's mean charges of an element differed by 0.01 e in the median, and by about 0.3 e at most, in perchlorates, where our DFT code's match a calculation with all the electrons."}, "notes": ["Sites are numbered by element in the order of the structure's list, and are given only where an element's atoms differ by 0.05 e or more.", "A Bader charge is not an oxidation state: in a salt it's usually smaller, and in an alloy it also counts how the atoms share the space.", "Our own script averages the atoms' charges, and gives any maximum of the density on a bond between two like atoms of a non-metal or metalloid to those atoms.", "Electrons between the atoms, as in an electride, count as an atom's unless the density has a maximum there.", "The values leave out spin–orbit coupling."], "caution": "The crystal's structure or ground state is in some doubt; see the notes after the results.", "structure": {"cell": {"a": 3.754, "b": 4.362, "c": 18.868}, "sites": [["Y", "2a", 0, 0, 0], ["Y", "2a", 0, 0, 0.3743], ["Y", "2b", 0, 0.5, 0.176], ["Pt", "2b", 0, 0.5, 0.6167], ["Zn", "2a", 0, 0, 0.5409], ["Zn", "2a", 0, 0, 0.8226], ["Zn", "2b", 0, 0.5, 0.7508]], "relaxed_in": "r²SCAN", "starting_structure": "a guess, made by putting other elements into a known structure and scaling its cell"}, "values": {"mean_charges_e": {"Y": 1.58, "Pt": -1.81, "Zn": -0.97}, "charges_of_unlike_sites_e": {"Y1": 1.52, "Y2": 1.46, "Y3": 1.77, "Zn1": -0.99, "Zn2": -1.28, "Zn3": -0.65}, "mean_basin_volumes_Å3": {"Y": 17.7, "Pt": 28.0, "Zn": 24.5}}, "ground_state": {"method": "r²SCAN", "program": "our DFT code", "energy_above_hull_meV_per_atom": 63, "magnetic_order": "ferromagnetic", "kind_of_order_is_decided_in_this_method": false}, "notes_on_the_results": {"notes": ["The remaining notes are on the crystal's structure and ground state.", "The magnetic order is undecided, since a rougher run with opposed spins, which are slight within the atomic spheres, ended near or below parallel spins and wasn't followed up. DFT often gives a metal weak moments that the real one lacks, so this one's may not be real."]}, "run_times": {"this_property": ["Our DFT code, r²SCAN single point with Bader charges (7 atoms, 560 k-points, spin-polarised): 61 s on 16 vCPUs (AMD EPYC)."]}}